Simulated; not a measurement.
{"formula": "Zr6IrAl2", "space_group": "P-62m", "property": "orbital make-up of the electronic states", "method": {"name": "r²SCAN, with Löwdin's projections of the states", "program": "our DFT code", "known_error": "In our tests on 61 crystals, our DFT code and VASP agreed within 0.05 eV on a centre and 1 point on a share nine times in ten, but another choice of orbitals often changes a share by 10 to 60% of itself, and typically moves a centre by 0.1 eV, or by 0.3 for an early metal's d and 0.7 for a metal's p."}, "notes": ["Our DFT code projects the states on free atoms' orbitals, made orthogonal by Löwdin's method, and our own script averages over energy, so counts and shares are approximate.", "A shell's centre is the mean energy of the middle 80% of its filled states, over all its element's atoms, and its marks are the means around their 10% and 90% points. Its count includes its share of the bonds, so a formally empty shell has one too.", "Energies are from the Fermi level, and states are counted down to −12 eV, or −17 for Zr 4d and Al 3p. A shell may have gaps between its marks, so its centre is a mean and needn't be a level. Weight in a distant band can pull a mark far out, and the centre too.", "Densities of states are of both spins, and are converged to about 5%, except beside narrow peaks and in dips. Those at the Fermi level are averaged over about 0.1 eV, so beside a steep edge they take in its tail.", "The rest of the states lies in shells that aren't named, such as most elements' outer s, or in no orbital, as between the atoms. Most metals' empty p shells aren't projected on, so their neighbours' counts and shares take in part of that weight.", "These states are calculated without spin–orbit coupling, which would split Ir 5d."], "structure": {"cell": {"a": 8.002, "c": 3.387}, "sites": [["Zr", "3f", 0.4009, 0, 0], ["Zr", "3g", 0.7401, 0, 0.5], ["Ir", "1a", 0, 0, 0], ["Al", "2d", "1/3", "2/3", 0.5]], "relaxed_in": "r²SCAN", "starting_structure": "a guess, made by putting other elements into another crystal's structure, and relaxing or resizing it with learned potentials"}, "values": {"filled_shells": {"Zr 4d": {"electrons_per_atom": 3.0, "centre_eV": -1.56, "lower_mark_eV": -4.1, "upper_mark_eV": -0.2}, "Ir 5d": {"electrons_per_atom": 7.9, "centre_eV": -3.42, "lower_mark_eV": -4.1, "upper_mark_eV": -1.8}, "Al 3p": {"electrons_per_atom": 2.4, "centre_eV": -1.91, "lower_mark_eV": -4.2, "upper_mark_eV": -0.4}}, "states_at_the_fermi_level_per_eV_per_atom": 1.14, "mean_states_per_eV_per_atom_in_ranges_from_the_fermi_level": {"−1.5 to 0 eV": 1.13, "−0.3 to 0 eV": 1.04, "0 to 0.3 eV": 0.87, "0 to 1.5 eV": 0.69}, "shares_at_the_fermi_level_percent": {"Zr 4d": 73, "Al 3p": 7, "Ir 5d": 4, "the rest": 16}, "states_at_the_fermi_level_per_eV_per_atom_of_its_element": {"Zr 4d": 1.25, "Ir 5d": 0.39, "Al 3p": 0.38}}, "ground_state": {"method": "r²SCAN", "program": "our DFT code", "energy_above_hull_meV_per_atom": 20, "magnetic_order": "none"}, "notes_on_the_results": {"notes": ["Within 1.5 eV of the Fermi level the density of states, per eV and atom and averaged over about 0.1 eV, is highest (1.54) at −0.45 eV. It stays above half of that from −1.48 to +0.23 eV. Within 1.5 eV of the Fermi level it is lowest (0.58) at +1.20 eV."]}, "run_times": {"this_property": ["Our DFT code, r²SCAN single point with density of states (9 atoms, 275 k-points, 1,900-point k-mesh for the density of states): 18 s on 16 vCPUs (AMD EPYC)."]}}